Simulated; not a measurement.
{"subject": "Diffusion of B in place of Si, with one Si vacancy, along the (131) twin boundary of TiSi2 (C54)", "series": ["Vacancies, alone or with a guest, diffusing along the (131) twin boundary of TiSi2 (C54), in which the moving element changes", "Diffusion of B in place of Si, with one Si vacancy, along grain boundaries of TiSi2 (C54), in which the boundary changes"], "method": "Plane-wave PAW r²SCAN, at a cutoff of 360 eV, with no spin–orbit coupling, zero-point energy, tunnelling or entropy. The periodic cell has 144 sites and one defect, 8.3 Å from its images. Its size is fixed, as are the atoms at its second boundary, 13.7 Å away. The perfect crystal's cell has 96 sites, and meshes that are about as dense. A learned potential proposed the defect's forms and the hops between them, some of several atoms at once, within about 4.5 Å of the boundary. An optimiser of ours then relaxed on r²SCAN's forces the forms that might be lowest, and the forms and saddles of the lowest routes, aiming at 0.03 eV/Å, on 5 k-points and with a Gaussian smearing of 0.25 eV. Those runs had no spin. It passed by those of the host's hops that the potential, corrected by the case's DFT results, put about 0.3 eV or more under their route's top. Hops in which atoms pass from site to site in a ring round the cell, or that take an antisite about half its width from the rest of the defect, were left out. Each relaxed hop was traced from end to end, in steps that move no atom by more than about 1 Å, so a short one may have no points but its ends and its top. No frequencies were calculated. Each energy is a single point on 27 k-points, with a search for lower electronic states, extrapolated from a smearing of 0.15 eV. There the program solves a few k-points and interpolates to the rest, and the search's trials take a coarser mesh. The other methods are such single points on r²SCAN's deciding structures, on 27 k-points, scaled to their own volume of TiSi2: PBEsol (330 eV, lengths × 0.996) and RPBE (330 eV, lengths × 1.0114). Lengths, charges and moments are r²SCAN's. A route is a chain of hops that carries B on without end, at least partly along the named direction, and its migration barrier is its highest point over that defect's lowest form. A guest and its vacancy or extra atom travel together, within about half the cell's width, so routes on which they part are left out. Of the host's atoms only Si was sent from site to site, so forms and routes with antisites weren't sought, though any that turned up count. They could raise or lower the barrier. Each migration barrier counts from the lowest state in its own cell, so where the boundary binds the mover it can have a higher one than the crystal and still carry more.", "known_errors": "In random cases without a gap, a second search, twice as hard and on another potential, changed the easiest direction's value by 0.03 eV on average (2% of the mean value), and by over 0.1 eV in 4 of 32, and the other direction's by 0.02 eV on average (1% of the mean value), and by over 0.1 eV in 3 of 32. In tests, mostly of metals' grain boundaries, a new search in a cell of about twice the area changed the easiest direction's value by 0.15 eV on average (8% of the mean value), and by over 0.1 eV in 7 of 12, and the other direction's by 0.13 eV on average (6% of the mean value), and by over 0.1 eV in 3 of 11. One ordered boundary or interface at 0 K isn't a real one, which is more disordered and has many routes. ", "lab_check": "Too few measurements could be compared to pass or fail our migration barriers in conducting compounds. The mean error of r²SCAN was 1.56 eV for 3 loosely measured activation energies of guests in films of TiN (205% of their size, with all of ours too high). Such measurements disagree widely, and a film may have open gaps between its grains.", "clean_boundary": {"method": "r²SCAN", "crystal": "C54", "disorientation_deg": 66.71, "energy_J_m2": 0.543, "excess_volume_A": -0.03, "work_of_separation_J_m2": 3.09, "roomiest_hole_radius_A": 1.89, "roomiest_hole_radius_in_the_bulk_A": 1.74, "repeat_in_coincidence_cells": 1, "found_by": "A search of 1,175 trials on interatomic potentials, ranked by the learned PET-MAD, varied the grains' slide, the boundary's number of atoms and its repeat, at the crystal's composition. r²SCAN relaxed the lowest candidates, and this is the lowest of those that ended soundly, or the simplest that ties with it."}, "in_the_perfect_crystal": [{"defect": "B in place of Si, with one Si vacancy", "searched": {"PET-MAD": {"starts": 48, "forms": 48, "paths": 1160}, "r²SCAN": {"forms": 5, "paths": 4, "further_tops_looked_at": 50}}, "forms": [{"form": "A", "B": {"neighbours_A": {"Si": [2.06, 2.06]}, "next_atom_beyond_those_A": 2.42, "Voronoi_volume_A3": 14.7, "from_the_nearest_Si_site_A": 1.52, "Bader_charge_e": -1.66}, "emptiest_Si_site_before_it_was_emptied": {"neighbours_A": {"Si": [2.52, 2.52, 2.67, 2.79, 2.79, 3.19, 3.19, 3.19, 3.19], "Ti": [2.55, 2.55, 2.74, 2.74, 2.78]}, "next_atom_beyond_those_A": 4.18, "Voronoi_volume_A3": 13.9}, "nearest_atom_to_that_site_now_A": 1.52, "B_to_that_A": 1.52, "over_the_lowest_form_eV": {"r²SCAN": 0.0}}, {"form": "B", "B": {"neighbours_A": {"Si": [2.01, 2.04, 2.14]}, "next_atom_beyond_those_A": 2.41, "Voronoi_volume_A3": 12.6, "from_the_nearest_Si_site_A": 1.32, "Bader_charge_e": -1.88}, "emptiest_Si_site_before_it_was_emptied": {"neighbours_A": {"Si": [2.52, 2.52, 2.67, 2.79, 2.79, 3.19, 3.19, 3.19, 3.19], "Ti": [2.55, 2.55, 2.74, 2.74, 2.78]}, "next_atom_beyond_those_A": 4.18, "Voronoi_volume_A3": 13.9}, "nearest_atom_to_that_site_now_A": 2.51, "B_to_that_A": 3.75, "over_the_lowest_form_eV": {"r²SCAN": 0.11}}, {"form": "C", "B": {"neighbours_A": {"Si": [1.99, 2.02]}, "next_atom_beyond_those_A": 2.35, "Voronoi_volume_A3": 14.3, "from_the_nearest_Si_site_A": 1.22, "Bader_charge_e": -1.77}, "emptiest_Si_site_before_it_was_emptied": {"neighbours_A": {"Si": [2.52, 2.52, 2.67, 2.79, 2.79, 3.19, 3.19, 3.19, 3.19], "Ti": [2.55, 2.55, 2.74, 2.74, 2.78]}, "next_atom_beyond_those_A": 4.18, "Voronoi_volume_A3": 13.9}, "nearest_atom_to_that_site_now_A": 2.15, "B_to_that_A": 2.15, "over_the_lowest_form_eV": {"r²SCAN": 0.32}}], "main_hops": [{"hop": 1, "between_forms": ["B", "C"], "atoms_that_move_A": [["Si", 2.71], ["B", 2.24]], "B_at_the_top": {"neighbours_A": {"Si": [2.02, 2.03, 2.16]}, "next_atom_beyond_those_A": 2.38, "Voronoi_volume_A3": 12.5, "Bader_charge_e": -1.82}, "top_over_its_two_ends_eV": {"r²SCAN": [0.87, 0.65]}, "top_over_the_lowest_form_eV": {"r²SCAN": 0.97}}], "lowest_route_in_any_direction": {"hops_in_a_repeat": 6, "repeat_A": 4.75, "highest_hop": 1, "migration_barrier_eV": {"r²SCAN": 0.97, "PBEsol": 0.96, "RPBE": 0.87}}}], "at_the_boundary": [{"defect": "B in place of Si, with one Si vacancy", "searched": {"PET-MAD": {"starts": 292, "forms": 387, "paths": 965}, "r²SCAN": {"forms": 38, "paths": 30, "further_tops_looked_at": 54}}, "forms": [{"form": "A", "B": {"height_A": 2.11, "neighbours_A": {"Si": [2.06, 2.1, 2.34], "Ti": [2.42, 2.43, 2.48, 2.51]}, "next_atom_beyond_those_A": 2.87, "Voronoi_volume_A3": 12.0, "from_the_nearest_Si_site_A": 0.67, "Bader_charge_e": -1.57}, "emptiest_Si_site_before_it_was_emptied": {"height_A": 1.54, "neighbours_A": {"Si": [2.42, 2.61, 2.92, 2.94, 2.96], "Ti": [2.49, 2.51, 2.57, 2.62, 2.69]}, "next_atom_beyond_those_A": 3.13, "Voronoi_volume_A3": 14.0}, "nearest_atom_to_that_site_now_A": 2.06, "B_to_that_A": 4.91, "over_the_lowest_form_eV": {"r²SCAN": 0.0}}, {"form": "B", "B": {"height_A": 2.1, "neighbours_A": {"Si": [2.06, 2.12, 2.34], "Ti": [2.4, 2.47, 2.51, 2.51]}, "next_atom_beyond_those_A": 2.88, "Voronoi_volume_A3": 12.1, "from_the_nearest_Si_site_A": 0.64, "Bader_charge_e": -1.52}, "emptiest_Si_site_before_it_was_emptied": {"height_A": 0.45, "neighbours_A": {"Si": [2.45, 2.54, 2.56, 2.61, 2.94, 2.98], "Ti": [2.57, 2.67, 2.69, 2.73]}, "next_atom_beyond_those_A": 3.15, "Voronoi_volume_A3": 14.1}, "nearest_atom_to_that_site_now_A": 2.34, "B_to_that_A": 4.71, "over_the_lowest_form_eV": {"r²SCAN": 0.06}}, {"form": "C", "B": {"height_A": 1.76, "neighbours_A": {"Si": [2.12, 2.22, 2.73], "Ti": [2.37, 2.45, 2.52, 2.53, 2.54]}, "next_atom_beyond_those_A": 3.07, "Voronoi_volume_A3": 12.3, "from_the_nearest_Si_site_A": 0.36, "Bader_charge_e": -1.36}, "emptiest_Si_site_before_it_was_emptied": {"height_A": 0.4, "neighbours_A": {"Si": [2.51, 2.68, 2.72, 2.98, 3.13], "Ti": [2.52, 2.59, 2.6, 2.62, 2.71, 2.74]}, "next_atom_beyond_those_A": 3.17, "Voronoi_volume_A3": 14.1}, "nearest_atom_to_that_site_now_A": 2.42, "B_to_that_A": 3.42, "over_the_lowest_form_eV": {"r²SCAN": 0.24}}, {"form": "D", "B": {"height_A": 0.29, "neighbours_A": {"Si": [2.25, 2.3, 2.71], "Ti": [2.29, 2.43, 2.48, 2.5, 2.53, 2.82]}, "next_atom_beyond_those_A": 3.19, "Voronoi_volume_A3": 12.0, "from_the_nearest_Si_site_A": 0.31, "Bader_charge_e": -1.31}, "emptiest_Si_site_before_it_was_emptied": {"height_A": 1.54, "neighbours_A": {"Si": [2.42, 2.61, 2.92, 2.94, 2.96], "Ti": [2.49, 2.51, 2.57, 2.62, 2.69]}, "next_atom_beyond_those_A": 3.13, "Voronoi_volume_A3": 14.0}, "nearest_atom_to_that_site_now_A": 2.1, "B_to_that_A": 3.43, "over_the_lowest_form_eV": {"r²SCAN": 0.32}}, {"form": "E", "B": {"height_A": 1.18, "neighbours_A": {"Si": [2.11, 2.16]}, "next_atom_beyond_those_A": 2.44, "Voronoi_volume_A3": 12.6, "from_the_nearest_Si_site_A": 0.35, "Bader_charge_e": -1.18}, "emptiest_Si_site_before_it_was_emptied": {"height_A": 0.45, "neighbours_A": {"Si": [2.45, 2.54, 2.56, 2.61, 2.94, 2.98], "Ti": [2.57, 2.67, 2.69, 2.73]}, "next_atom_beyond_those_A": 3.15, "Voronoi_volume_A3": 14.1}, "nearest_atom_to_that_site_now_A": 2.32, "B_to_that_A": 2.88, "over_the_lowest_form_eV": {"r²SCAN": 0.64}}, {"form": "F", "B": {"height_A": 1.31, "neighbours_A": {"Si": [2.08, 2.08, 2.15], "Ti": [2.42, 2.47, 2.47]}, "next_atom_beyond_those_A": 2.88, "Voronoi_volume_A3": 12.3, "from_the_nearest_Si_site_A": 0.49, "Bader_charge_e": -1.45}, "emptiest_Si_site_before_it_was_emptied": {"height_A": 1.42, "neighbours_A": {"Si": [2.44, 2.5, 2.53, 2.58], "Ti": [2.62, 2.63, 2.64, 2.68]}, "next_atom_beyond_those_A": 2.96, "Voronoi_volume_A3": 13.8}, "nearest_atom_to_that_site_now_A": 2.14, "B_to_that_A": 2.66, "host_atoms_well_off_their_sites": 1, "over_the_lowest_form_eV": {"r²SCAN": 1.22}}, {"form": "G", "B": {"height_A": 2.67, "neighbours_A": {"Si": [1.97, 2.02, 2.06]}, "next_atom_beyond_those_A": 2.44, "Voronoi_volume_A3": 12.1, "from_the_nearest_Si_site_A": 1.48, "Bader_charge_e": -2.07}, "emptiest_Si_site_before_it_was_emptied": {"height_A": 1.42, "neighbours_A": {"Si": [2.44, 2.5, 2.53, 2.58], "Ti": [2.62, 2.63, 2.64, 2.68]}, "next_atom_beyond_those_A": 2.96, "Voronoi_volume_A3": 13.8}, "nearest_atom_to_that_site_now_A": 1.78, "B_to_that_A": 1.78, "host_atoms_well_off_their_sites": 1, "over_the_lowest_form_eV": {"r²SCAN": 1.38}}, {"form": "H", "B": {"height_A": 1.29, "neighbours_A": {"Si": [2.13, 2.18, 2.19, 2.23], "Ti": [2.39, 2.46, 2.46]}, "next_atom_beyond_those_A": 2.99, "Voronoi_volume_A3": 11.3, "from_the_nearest_Si_site_A": 0.49, "Bader_charge_e": -1.35}, "emptiest_Si_site_before_it_was_emptied": {"height_A": 1.54, "neighbours_A": {"Si": [2.42, 2.61, 2.92, 2.94, 2.96], "Ti": [2.49, 2.51, 2.57, 2.62, 2.69]}, "next_atom_beyond_those_A": 3.13, "Voronoi_volume_A3": 14.0}, "nearest_atom_to_that_site_now_A": 1.62, "B_to_that_A": 3.23, "host_atoms_well_off_their_sites": 2, "over_the_lowest_form_eV": {"r²SCAN": 1.67}}], "main_hops": [{"hop": 1, "between_forms": ["D", "C"], "atoms_that_move_A": [["B", 3.35]], "B_at_the_top": {"height_A": 0.52, "neighbours_A": {"Si": [1.97], "Ti": [2.09, 2.11, 2.14]}, "next_atom_beyond_those_A": 3.08, "Voronoi_volume_A3": 14.7, "Bader_charge_e": -1.47}, "top_over_its_two_ends_eV": {"r²SCAN": [1.28, 1.37]}, "top_over_the_lowest_form_eV": {"r²SCAN": 1.6}}, {"hop": 2, "between_forms": ["G", "E"], "atoms_that_move_A": [["B", 1.81], ["Si", 1.02]], "B_at_the_top": {"height_A": 2.44, "neighbours_A": {"Si": [2.0, 2.02, 2.13], "Ti": [2.37, 2.38, 2.56]}, "next_atom_beyond_those_A": 2.94, "Voronoi_volume_A3": 12.2, "Bader_charge_e": -1.76}, "top_over_its_two_ends_eV": {"r²SCAN": [0.28, 1.02]}, "top_over_the_lowest_form_eV": {"r²SCAN": 1.66}}, {"hop": 3, "between_forms": ["H", "one that isn't listed"], "atoms_that_move_A": [["Si", 1.42], ["Si", 0.82]], "Si_at_the_top": {"height_A": 1.17, "neighbours_A": {"B": [2.08], "Si": [2.35, 2.5], "Ti": [2.51, 2.68, 2.73]}, "next_atom_beyond_those_A": 3.0, "Voronoi_volume_A3": 16.2, "Bader_charge_e": -0.19}, "top_over_the_lowest_form_eV": {"r²SCAN": 1.68}}, {"hop": 4, "between_forms": ["F", "H"], "atoms_that_move_A": [["Si", 1.52]], "Si_at_the_top": {"height_A": 1.18, "neighbours_A": {"B": [2.23], "Si": [2.43, 2.45], "Ti": [2.49, 2.6, 2.61, 2.67]}, "next_atom_beyond_those_A": 3.25, "Voronoi_volume_A3": 15.4, "Bader_charge_e": -0.46}, "top_over_its_two_ends_eV": {"r²SCAN": [0.46, 0.01]}, "top_over_the_lowest_form_eV": {"r²SCAN": 1.68}}], "lowest_route_along_[10-1]": {"hops_in_a_repeat": 10, "repeat_A": {"[10-1]": 4.89, "normal to [10-1]": 0.0}, "highest_hop": 1, "migration_barrier_eV": {"r²SCAN": 1.6, "PBEsol": 1.64, "RPBE": 1.48}}, "lowest_route_along_the_normal_to_[10-1]": {"hops_in_a_repeat": 29, "repeat_A": {"[10-1]": 3.51, "normal to [10-1]": 7.48}, "highest_hop": 4, "migration_barrier_eV": {"r²SCAN": 1.68, "PBEsol": 1.64, "RPBE": 1.55}}}], "result": {"in the perfect crystal": {"migration_barrier_eV": {"r²SCAN": 0.97, "PBEsol": 0.96, "RPBE": 0.87}}, "along [10-1]": {"migration_barrier_eV": {"r²SCAN": 1.6, "PBEsol": 1.64, "RPBE": 1.48}}, "along the normal to [10-1]": {"migration_barrier_eV": {"r²SCAN": 1.68, "PBEsol": 1.64, "RPBE": 1.55}}, "segregation_energy_eV_negative_if_bound": {"r²SCAN": -1.66, "PBEsol": -1.69, "RPBE": -1.56}, "easiest_top_over_the_lowest_state_in_the_perfect_crystal_eV": {"r²SCAN": -0.06, "PBEsol": -0.05, "RPBE": -0.08}, "easiest_direction_less_the_perfect_crystal_eV": {"r²SCAN": 0.63, "PBEsol": 0.68, "RPBE": 0.61}, "agreement": "The methods agree on the sign. In r²SCAN, PBEsol and RPBE the migration barrier is higher along the boundary. They span 0.07 eV, or 10% of the largest.", "with_the_segregation_energy_counted": {"about": "That difference plus the segregation energy is the change in the activation energy of the flux that this defect carries, while it's dilute and in equilibrium with the perfect crystal. A strongly bound one soon fills its sites, and then gains less. Another defect may carry more.", "easiest_direction_less_the_perfect_crystal_eV": {"r²SCAN": -1.03, "PBEsol": -1.01, "RPBE": -0.95}, "agreement": "The methods agree on the sign. In r²SCAN, PBEsol and RPBE that flux has a lower activation energy along the boundary. They span 0.08 eV, or 8% of the largest."}, "log10_rates": {"about": "The common logarithm of (kT/h) exp(−E/kT), per second, with that migration barrier as E. The prefactor is assumed, and entropies and correlation are left out, so it may be off by a few powers of ten. It's for a defect that is already there.", "at_100_C": {"easiest direction": {"r²SCAN": -8.7, "PBEsol": -9.3, "RPBE": -7.1, "spread": 2.2}, "perfect crystal": {"r²SCAN": -0.2, "PBEsol": -0.1, "RPBE": 1.1, "spread": 1.3}}, "at_400_C": {"easiest direction": {"r²SCAN": 1.2, "PBEsol": 0.9, "RPBE": 2.1, "spread": 1.2}, "perfect crystal": {"r²SCAN": 5.9, "PBEsol": 6.0, "RPBE": 6.6, "spread": 0.7}}}}, "structures": {"of": "B in place of Si, with one Si vacancy, at the boundary, relaxed in r²SCAN", "cell_A": [[6.2638, 7.4844, 0.0], [-3.5063, 7.4844, 0.0], [0.0, 0.0, 27.4326]], "boundary_at_z_A": 13.72, "symbols": "Ti Ti Ti Ti Ti Ti Ti Ti Si Si Si Si Si Si Si Si Si Si Si Si Si Si Si Si Ti Ti Ti Ti Ti Ti Ti Ti Ti Ti Ti Ti Ti Ti Ti Ti Ti Ti Ti Ti Ti Ti Ti Ti Ti Ti Ti Ti Ti Ti Ti Ti Ti Ti Ti Ti Ti Ti Ti Ti Si Si Si Si Si Si Si Si Si Si Si Si Si Si Si Si Si Si Si Si Si Si Si Si Si Si Si Si Si Si Si Si Si Si Si Si Si Si Si Si Si Si Si Si Si Si Si Si Si Si Si Si Si Si Si Si Si Si Si Si Si Si Si Si Si Si Si Si Si Si Si Si Si Si Si Si Si Si B", "lowest_form_A": [[1.4, 2.96, 0.41], [2.74, 5.87, 0.96], [4.99, 6.91, 25.63], [3.79, 4.06, 26.09], [2.78, 10.45, 0.41], [4.12, 13.36, 0.96], [6.37, 14.4, 25.63], [5.17, 11.55, 26.09], [5.22, 5.35, 0.4], [2.6, 0.58, 0.45], [0.2, 0.77, 0.92], [3.83, 3.39, 1.12], [1.33, 4.38, 25.55], [2.51, 1.89, 25.68], [2.54, 6.44, 25.9], [4.92, 1.69, 26.01], [6.6, 12.84, 0.4], [3.98, 8.06, 0.45], [1.58, 8.26, 0.92], [5.21, 10.88, 1.12], [2.71, 11.86, 25.55], [3.89, 9.37, 25.68], [3.92, 13.92, 25.9], [6.3, 9.17, 26.01], [5.13, 6.97, 2.63], [5.02, 2.37, 3.25], [2.58, 3.51, 5.01], [3.84, 6.38, 5.57], [0.03, 0.01, 7.3], [1.29, 2.88, 7.89], [3.75, 4.03, 9.57], [5.01, 6.86, 10.14], [1.39, 0.57, 11.95], [2.46, 3.44, 12.34], [4.9, 4.53, 14.14], [3.62, 1.67, 14.46], [1.16, 0.53, 16.34], [1.27, 5.15, 16.89], [3.69, 3.98, 18.67], [2.43, 1.12, 19.21], [6.22, 7.47, 20.96], [4.96, 4.6, 21.52], [2.51, 3.46, 23.23], [1.23, 0.61, 23.86], [6.51, 14.46, 2.63], [6.4, 9.85, 3.25], [3.96, 10.99, 5.01], [5.22, 13.86, 5.57], [1.4, 7.5, 7.29], [2.68, 10.37, 7.9], [5.11, 11.47, 9.58], [6.38, 14.39, 10.21], [2.45, 8.04, 11.97], [3.81, 10.96, 12.4], [6.27, 11.99, 14.14], [5.0, 9.17, 14.56], [2.54, 8.01, 16.35], [2.64, 12.62, 16.9], [5.07, 11.46, 18.68], [3.8, 8.6, 19.22], [7.6, 14.95, 20.96], [6.34, 12.09, 21.52], [3.89, 10.95, 23.23], [2.61, 8.09, 23.86], [2.57, 1.94, 2.67], [1.44, 4.5, 2.74], [3.88, 4.83, 3.25], [2.68, 7.36, 3.31], [1.4, 5.98, 4.98], [3.76, 1.03, 5.03], [1.31, 1.36, 5.54], [5.02, 3.9, 5.59], [3.74, 2.5, 7.23], [2.56, 5.03, 7.32], [5.01, 5.36, 7.82], [2.47, 0.41, 7.9], [2.56, 6.48, 9.56], [4.95, 1.5, 9.62], [2.42, 1.88, 10.02], [1.28, 4.4, 10.17], [4.9, 3.03, 12.0], [3.74, 5.65, 12.0], [1.29, 5.75, 12.27], [1.15, 2.1, 14.11], [6.12, 6.8, 14.52], [2.47, 4.13, 14.79], [3.72, 5.58, 16.32], [4.85, 2.99, 16.38], [2.42, 2.66, 16.88], [3.61, 0.16, 16.94], [4.87, 1.51, 18.64], [2.52, 6.46, 18.69], [4.96, 6.12, 19.19], [1.25, 3.59, 19.25], [2.52, 5.0, 20.9], [3.68, 2.46, 20.99], [1.25, 2.11, 21.49], [3.78, 7.08, 21.56], [3.67, 0.98, 23.23], [1.36, 5.95, 23.26], [3.81, 5.59, 23.76], [4.95, 3.08, 23.83], [3.95, 9.43, 2.68], [2.82, 11.98, 2.74], [5.26, 12.31, 3.24], [4.06, 14.85, 3.31], [2.78, 13.47, 4.98], [5.13, 8.52, 5.04], [2.69, 8.85, 5.54], [6.4, 11.37, 5.6], [5.11, 9.96, 7.25], [3.95, 12.51, 7.32], [6.38, 12.85, 7.85], [3.85, 7.9, 7.93], [3.96, 13.97, 9.56], [6.28, 9.01, 9.74], [3.86, 9.31, 10.24], [2.67, 11.88, 10.18], [6.21, 10.27, 12.03], [5.13, 13.06, 11.99], [3.73, 6.99, 14.13], [2.69, 13.35, 12.27], [2.55, 9.54, 14.13], [5.11, 14.43, 14.16], [7.51, 14.28, 14.5], [3.84, 11.61, 14.83], [5.1, 13.06, 16.34], [6.23, 10.48, 16.42], [3.8, 10.15, 16.91], [4.99, 7.64, 16.96], [6.25, 8.99, 18.65], [3.9, 13.95, 18.69], [6.34, 13.61, 19.19], [2.62, 11.08, 19.25], [3.9, 12.48, 20.91], [5.06, 9.94, 20.99], [2.62, 9.6, 21.49], [5.16, 14.56, 21.56], [5.05, 8.47, 23.23], [2.74, 13.44, 23.26], [5.19, 13.08, 23.76], [6.33, 10.56, 23.82], [3.7, 1.39, 11.6]], "top_of_the_easiest_route_A": [[1.4, 2.96, 0.41], [2.74, 5.87, 0.96], [4.99, 6.91, 25.63], [3.79, 4.06, 26.09], [2.78, 10.45, 0.41], [4.12, 13.36, 0.96], [6.37, 14.4, 25.63], [5.17, 11.55, 26.09], [5.22, 5.35, 0.4], [2.6, 0.58, 0.45], [0.2, 0.77, 0.92], [3.83, 3.39, 1.12], [1.33, 4.38, 25.55], [2.51, 1.89, 25.68], [2.54, 6.44, 25.9], [4.92, 1.69, 26.01], [6.6, 12.84, 0.4], [3.98, 8.06, 0.45], [1.58, 8.26, 0.92], [5.21, 10.88, 1.12], [2.71, 11.86, 25.55], [3.89, 9.37, 25.68], [3.92, 13.92, 25.9], [6.3, 9.17, 26.01], [5.12, 6.96, 2.62], [5.01, 2.36, 3.24], [2.57, 3.49, 5.0], [3.83, 6.35, 5.56], [0.0, -0.03, 7.25], [1.28, 2.85, 7.85], [3.71, 3.95, 9.58], [4.99, 6.82, 10.15], [1.1, 0.43, 11.76], [2.4, 3.38, 12.46], [4.91, 4.57, 14.17], [3.7, 1.77, 14.73], [1.17, 0.57, 16.35], [1.28, 5.2, 16.92], [3.71, 4.02, 18.72], [2.44, 1.16, 19.24], [6.24, 7.5, 20.98], [4.98, 4.62, 21.53], [2.52, 3.48, 23.24], [1.24, 0.62, 23.86], [6.5, 14.44, 2.62], [6.39, 9.84, 3.24], [3.94, 10.96, 4.99], [5.21, 13.83, 5.55], [1.38, 7.47, 7.29], [2.64, 10.32, 7.88], [5.1, 11.45, 9.56], [6.35, 14.3, 10.12], [2.56, 8.0, 11.96], [3.84, 10.89, 12.38], [6.27, 12.05, 14.13], [5.0, 9.21, 14.58], [2.56, 8.06, 16.35], [2.68, 12.7, 16.92], [5.1, 11.51, 18.67], [3.83, 8.64, 19.24], [7.62, 14.98, 20.98], [6.35, 12.11, 21.54], [3.9, 10.96, 23.24], [2.62, 8.1, 23.86], [2.57, 1.93, 2.67], [1.44, 4.49, 2.73], [3.87, 4.81, 3.24], [2.67, 7.35, 3.3], [1.39, 5.96, 4.97], [3.74, 1.01, 5.02], [1.3, 1.34, 5.52], [5.01, 3.86, 5.59], [3.72, 2.45, 7.24], [2.55, 4.99, 7.31], [4.99, 5.32, 7.83], [2.44, 0.39, 7.89], [2.54, 6.46, 9.55], [4.87, 1.5, 9.73], [2.45, 1.8, 10.14], [1.27, 4.34, 10.15], [4.84, 2.85, 12.03], [3.71, 5.54, 12.0], [1.27, 5.81, 12.26], [3.73, 6.96, 14.19], [6.15, 6.83, 14.51], [2.44, 4.09, 14.87], [3.73, 5.59, 16.34], [4.9, 3.08, 16.5], [2.46, 2.7, 16.94], [3.62, 0.19, 17.0], [4.89, 1.54, 18.68], [2.54, 6.5, 18.72], [4.98, 6.17, 19.2], [1.26, 3.63, 19.27], [2.53, 5.03, 20.93], [3.7, 2.48, 21.02], [1.26, 2.14, 21.5], [3.8, 7.1, 21.57], [3.68, 1.0, 23.25], [1.37, 5.97, 23.28], [3.82, 5.6, 23.77], [4.96, 3.09, 23.83], [3.94, 9.42, 2.67], [2.82, 11.97, 2.73], [5.25, 12.3, 3.24], [4.05, 14.83, 3.3], [2.77, 13.43, 4.96], [5.12, 8.49, 5.01], [2.67, 8.82, 5.53], [6.39, 11.35, 5.58], [5.1, 9.94, 7.22], [3.92, 12.46, 7.29], [6.37, 12.81, 7.81], [3.83, 7.86, 7.89], [3.92, 13.89, 9.48], [6.25, 8.98, 9.56], [3.8, 9.31, 10.08], [2.65, 11.81, 10.17], [6.27, 10.45, 11.92], [5.09, 13.06, 11.95], [4.98, 8.38, 12.18], [2.66, 13.19, 12.27], [2.54, 9.64, 14.17], [5.09, 14.58, 14.08], [7.5, 14.3, 14.53], [3.86, 11.68, 14.82], [5.12, 13.1, 16.37], [6.3, 10.52, 16.36], [3.85, 10.19, 16.9], [5.0, 7.67, 16.98], [6.27, 9.04, 18.64], [3.92, 13.99, 18.72], [6.36, 13.65, 19.21], [2.66, 11.12, 19.26], [3.91, 12.51, 20.92], [5.08, 9.98, 21.0], [2.64, 9.62, 21.5], [5.18, 14.58, 21.57], [5.06, 8.48, 23.24], [2.74, 13.45, 23.27], [5.2, 13.09, 23.77], [6.33, 10.57, 23.83], [2.34, 1.37, 13.19]]}, "run_times": ["search for forms and paths on the learned potential PET-MAD (143 atoms): 6,518 s on 16 vCPUs (AMD EPYC).", "r²SCAN relaxations of forms, paths and saddles in the DFT code, 19 runs (143 atoms): 10 to 214 s each on one H100.", "force constants on the learned potential PET-MAD, from which DFT's optimiser starts, 13 runs (143 atoms): 52 to 318 s each on 8 vCPUs (AMD EPYC, Intel Xeon).", "search for forms and paths on the learned potential PET-MAD, 25 runs (95 to 143 atoms): 5 to 1,727 s each on 8 vCPUs (AMD EPYC, Intel Xeon).", "r²SCAN single point, with a search for lower electronic states, in the DFT code, 12 runs (143 atoms): 28 to 44 s each on one H100.", "PBEsol stresses of the perfect crystal, for its lattice, in the DFT code (6 atoms): 76 s on 16 vCPUs (AMD EPYC).", "PBEsol single point, with a search for lower electronic states, in the DFT code, 5 runs (143 atoms): 18 to 19 s each on one H100.", "RPBE stresses of the perfect crystal, for its lattice, in the DFT code (6 atoms): 59 s on 16 vCPUs (AMD EPYC).", "RPBE single point, with a search for lower electronic states, in the DFT code, 5 runs (143 atoms): 18 to 24 s each on one H100.", "r²SCAN single point, with a search for lower electronic states, in the DFT code (144 atoms): 28 s on one H200.", "PBEsol single point, with a search for lower electronic states, in the DFT code (144 atoms): 19 s on one H200.", "RPBE single point, with a search for lower electronic states, in the DFT code (144 atoms): 22 s on one H200.", "r²SCAN relaxations of forms, paths and saddles in the DFT code, 15 runs (95 atoms): 76 to 884 s each on 8 vCPUs (AMD EPYC, AMD EPYC 9755).", "r²SCAN single point, with a search for lower electronic states, in the DFT code, 5 runs (95 to 96 atoms): 278 to 427 s each on 8 vCPUs (AMD EPYC, AMD EPYC 9755).", "PBEsol single point, with a search for lower electronic states, in the DFT code, 3 runs (95 to 96 atoms): 115 to 189 s each on 8 vCPUs (AMD EPYC, AMD EPYC 9755).", "RPBE single point, with a search for lower electronic states, in the DFT code, 3 runs (95 to 96 atoms): 99 to 184 s each on 8 vCPUs (AMD EPYC, AMD EPYC 9755)."]}